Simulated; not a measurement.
{"series": "Adsorption of MoO2Cl2 on wurtzite ZnO(10-10)", "what_changes": "how the surface is ended", "about": "These values are gathered from the members' own records, and the series may have further members that aren't given here. A pair of members is compared in the methods that have both. The methods disagree on it if two put it in opposite orders, each by more than any stated margin, and it's otherwise too close to tell if one is within that margin. Signs are counted likewise. A percentage is null where the mean size is within the margin. Agreement between methods doesn't show that they're right.", "quantities": [{"quantity": "adsorption energy, in eV", "methods_and_checks": ["Plane-wave PAW DFT, with one adsorbate in a periodic slab's cell. A learned potential proposed the poses, r²SCAN+rVV10 relaxed the best, and the other functionals took its lowest structure, which they relaxed again on metals and left as it was elsewhere, so another form may be lower in them. Each value is for the lowest structure found in which the adsorbate stays whole, counted from the clean slab and the free adsorbate, and is negative for binding. A member that reacted in every start, or in effect in its lowest structure, is missing. Reactions weren't searched for and no barrier was calculated, so a member with no remark on a lower product may be only metastable too. Members can also differ in their cell, as each one's coverage shows, and unlike surfaces in their slab's thickness and in how fully they're ended."], "members": [{"member": "bare wurtzite ZnO(10-10)", "note": "0.7 per nm²; Mo bonded to the surface's O at 1.91 Å, with 1 Mo–Cl bond much stretched; the search also met a lower product of a reaction, at -3.28 eV in r²SCAN+rVV10; its class is unchecked against measurements; its own record has a doubt", "r²SCAN+rVV10": -2.79, "rev-vdW-DF2": -2.37, "RPBE-D3": -2.76, "HSE06-D3": -2.92, "ωB97M-V": -2.78}, {"member": "fluorinated wurtzite ZnO(10-10), with 11.9 F per nm²", "note": "0.7 per nm²; Mo bonded to the surface's O at 1.91 Å, with 1 Mo–Cl bond much stretched, with 2 Zn–F and 1 Zn–O bonds of the slab opened; counted from a metastable form of the clean slab; the search also met a lower product of a reaction, at -1.87 eV in r²SCAN+rVV10; its class is unchecked against measurements; its own record has a doubt", "r²SCAN+rVV10": -1.62, "rev-vdW-DF2": -0.7, "RPBE-D3": -0.22, "HSE06-D3": -1.13, "ωB97M-V": -1.3}, {"member": "hydroxylated wurtzite ZnO(10-10), with 3.0 terminal OH, 3.0 bridging OH and 3.0 H₂O per nm²", "note": "0.7 per nm²; Mo bonded to the surface's O at 1.96 Å, hydrogen-bonded, with 1 O–H bond of the slab opened; the search also met a lower product of a reaction, at -1.56 eV in r²SCAN+rVV10; its class is unchecked against measurements", "r²SCAN+rVV10": -1.36, "rev-vdW-DF2": -1.02, "RPBE-D3": -1.04, "HSE06-D3": -1.44, "ωB97M-V": -1.31}], "agreement": {"margin": 0.05, "all methods": {"on_each_member's_sign": {"agree": 3, "disagree": 0}, "on_each_pair's_order": {"agree": 2, "disagree": 1}}, "rev-vdW-DF2 against r²SCAN+rVV10": {"on_each_member's_sign": {"agree": 3, "disagree": 0}, "on_each_pair's_order": {"agree": 2, "disagree": 1}, "mean_difference": 0.56, "mean_absolute_difference_as_percent_of_the_mean_size": 29.1, "mean_absolute_difference_in_changes_between_members_as_percent_of_their_mean_size": 40.6}, "RPBE-D3 against r²SCAN+rVV10": {"on_each_member's_sign": {"agree": 3, "disagree": 0}, "on_each_pair's_order": {"agree": 2, "disagree": 1}, "mean_difference": 0.583, "mean_absolute_difference_as_percent_of_the_mean_size": 30.3, "mean_absolute_difference_in_changes_between_members_as_percent_of_their_mean_size": 95.8}, "HSE06-D3 against r²SCAN+rVV10": {"on_each_member's_sign": {"agree": 3, "disagree": 0}, "on_each_pair's_order": {"agree": 2, "disagree": 1}, "mean_difference": 0.0933, "mean_absolute_difference_as_percent_of_the_mean_size": 12.1, "mean_absolute_difference_in_changes_between_members_as_percent_of_their_mean_size": 43.4}, "ωB97M-V against r²SCAN+rVV10": {"on_each_member's_sign": {"agree": 3, "disagree": 0}, "on_each_pair's_order": {"agree": 2, "disagree": 0, "too_close_to_tell": 1}, "mean_difference": 0.127, "mean_absolute_difference_as_percent_of_the_mean_size": 6.6, "mean_absolute_difference_in_changes_between_members_as_percent_of_their_mean_size": 21.7}}}]}